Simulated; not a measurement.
{"material": "Pm-3m TiIr₃(100) on F-43m TiPtSn(100)", "family": "metals on semiconductors and insulators", "design": {"substrate": "TiPtSn", "film": "TiIr3", "fit": 1}, "method": "One abrupt interface between two stoichiometric slabs in vacuum, at 0 K, with the film strained to the substrate. Indices are on the axes of each space group's standard setting. Each crystal was relaxed beforehand in r²SCAN+rVV10 in VASP. The learned potential PET-MAD ranked its faces and endings, and with D3 chose the arrangement, and but for magnetic metals and some other magnets set the film's thinning and inner displacements and each slab's far face, which DFT holds as they are. r²SCAN+rVV10 in our DFT code (PAW, 480 eV, dipole correction) relaxed up to 6 Å on each side of the interface, and the same atoms of each slab alone, for up to three pairs of endings. The values are those of the pair with the highest work of separation less the cost of its two cuts, which is the potential's less what the bare slabs gain in DFT. Band edges are those of the unstrained bulk crystals in HSE06, plus any spin–orbit shift from r²SCAN in VASP, lined up by the atoms' potentials in each slab's middle, and followed to the interface along any field there.", "check_against_measurements": {"summary": "The barriers were compared with published measurements on 249 pairs, whatever face was measured and with a pair's two barriers related by its measured gap, and were 0.45 eV off for electrons and 0.53 for holes (root mean square), with the largest misses on wide gaps. Their differences between two substrates under one metal beat predicting none, though for electrons only narrowly without the gaps of over 5 eV, but those between two metals on one substrate didn't: they were 0.44 eV off against 0.38, though 70% of those measured at 0.2 eV or more had the right sign. The works were compared with those of 62 pairs, mostly from liquid drops on ceramics or glass and then raised by 28% (the median by which the solid metals' calculated surface energies exceed their liquids' measured surface tensions), and were 0.76 J/m² too high on average, most of all on nitrides, SiC and diamond, and their differences were worse than predicting none (1.04 against 0.54 J/m²). The dipole is unchecked. Where two metals' barriers were calculated to differ by 0.65 eV or more, the measured difference was typically a third of that, so a ranking of metals is the calculation's, and may not hold in real contacts. The 25 electron barriers that were calculated at 0.6 eV or less, with 1.5 eV or more for holes, were 0.5 eV too low on average. About a fifth of the library was added after this comparison: most of its magnets, ordered alloys and semimetals, every crystal of over 24 atoms, and those with Pr, Nd or a noble gas. Eleven electron barriers with those metals, seven of them Cr's, were then 0.77 eV off, or 0.43 without Cr on BN, which was 2.2 eV too low. Three more were stopped unfinished.", "properties": {"electron barrier": {"bar": "missed, with an error in a change of substrate of 0.63 eV, against a bar of 0.40 and 1.31 for predicting no change", "least_change_taken_as_resolved": "0.65 eV"}, "hole barrier": {"bar": "missed, with an error in a change of substrate of 0.80 eV, against a bar of 0.40 and 1.71 for predicting no change", "least_change_taken_as_resolved": "0.8 eV"}}, "failed": {"a barrier's change between two metals on one substrate": "an error of 0.44 eV, against a bar of 0.40 and 0.38 for predicting no change", "work of separation": "an error in a change of 1.04 J/m², against a bar of 0.45 and 0.54 for predicting no change"}}, "known_limit": "Against measurements of liquid metals on crystals with a gap, this method's works of separation did worse than predicting no change. They are those of ideal, clean faces, and can be many times the measured ones, above all on diamond, SiC and nitrides. Our DFT code often warns that a k-mesh, which is shifted off Γ, lacks the crystal's symmetry. For 107 bulk crystals with that warning, the HSE06 gaps were within 0.1 eV of VASP's. Its effect on the slabs is untested.", "warnings": ["Nothing tests how far the two crystals would react in time, or whether this interface could be grown. Other faces, endings or oxygen contents can give very different values."], "caution": "Some of these results are doubtful; see the notes after them.", "substrate": {"formula": "TiPtSn", "space_group": "F-43m", "lattice_lengths_A": [6.178, 6.178, 6.178], "face": "(100)", "cells_in_the_ending": 2, "outer_planes_before_relaxing": "Pt, Ti₂Sn₂ at 1.5 Å", "on_the_relaxed_bare_face": "each element's outermost atom lies at a depth of 0.0 Å for Pt, 1.0 Å for Sn and 1.3 Å for Ti", "hse06_gap_eV": 1.21, "r2scan_rvv10_gap_without_spin_orbit_coupling_eV": 0.99, "spin_orbit_coupling_included": true, "bare_ionisation_energy_eV": 4.87, "bare_electron_affinity_eV": 3.67}, "film": {"formula": "TiIr3", "space_group": "Pm-3m", "lattice_lengths_A": [3.841, 3.841, 3.841], "face": "(100)", "cells_in_the_ending": 1, "outer_planes_before_relaxing": "Ir₂, TiIr at 1.9 Å", "on_the_relaxed_bare_face": "each element's outermost atom lies at a depth of 0.0 Å for Ir and 1.8 Å for Ti", "note": "The lattice lengths are the unstrained crystal's, and the bare levels the strained film's.", "bare_work_function_eV": 5.17}, "fit": "5 cells of TiIr₃(100) on 4 of TiPtSn(100), with [02-1] along [01-1], in 76.3 Å² and 156 atoms; the film is strained by +1.7% and +1.7% in the plane and −1.5% along its normal", "values": {"electron_barrier_eV": 0.93, "hole_barrier_eV": 0.28, "work_of_separation_J_per_m2": 3.85, "shortest_distance_across_A": 2.61, "interface_dipole_eV": 0.58}, "standard_errors": {"work_of_separation_J_per_m2": 0.04, "electron_barrier_eV": 0.06, "hole_barrier_eV": 0.06, "shortest_distance_across_A": 0.01}, "definitions": {"electron_barrier_eV": "The substrate's conduction edge less the Fermi level.", "hole_barrier_eV": "The Fermi level less the substrate's valence edge.", "work_of_separation_J_per_m2": "The energy to part the interface into two relaxed slabs, with the film still strained.", "shortest_distance_across_A": "The shortest distance between an atom of the substrate and one of the film.", "interface_dipole_eV": "How far joining raises the film's levels against the substrate's, from where a common vacuum level puts them.", "standard_errors": "Rough allowances for tied endings, a field in a slab, charge in r²SCAN's bands or a semimetal's gap on the k-mesh. They aren't statistical, and leave out the method's own error."}, "search": ["the learned potential PET-MAD, with D3's dispersion, relaxed 32 placings of 2 pairs of endings, and has a work of separation of 4.12 J/m² for this one", "TiPtSn(100) is made neutral by a partly filled outer plane, and ends, before relaxing and in 2 cells of its face, in Pt, Ti₂Sn₂ at 1.5 Å", "TiIr₃ ends, before relaxing and in one cell of its face, in Ir₂, TiIr at 1.9 Å"], "other_endings": ["in the same DFT with TiIr₃ ending in TiIr, Ir₂ at 1.9 Å, which ranks 0.03 J/m² behind: electron barrier 0.81 eV, hole barrier 0.39 eV, dipole +0.58 eV and work of separation 3.78 J/m², with a bare work function of 5.06 eV for TiIr₃ and Ir–Pt nearest across (its joined cell's furthest atom, of Pt, moved 0.67 Å; less sure, for a field in a slab and states deep in a bare slab's gap)", "another pair of endings ties with the first, in this ranking or in the potential's alone, so its values could have come first"], "bonding": "shortest distance across 2.61 Å (Ir–Pt, the film's atom first); contacts within 1.17 times their covalent radii and 0.7 Å of both atoms' shortest: Ir–Pt 10.5 per nm² at 2.61–2.64 Å, Ir–Ti 10.5 per nm² at 2.65–2.80 Å, Ir–Sn 10.5 per nm² at 2.73–2.84 Å", "structure": {"cell_A": [[0.0, 8.738, 0.0], [-8.738, 0.0, 0.0], [0.0, 0.0, 48.0]], "symbols": "Pt Ti Sn Ti Sn Pt Pt Ti Sn Ti Sn Pt Pt Ti Sn Ti Sn Pt Pt Ti Sn Ti Sn Pt Pt Ti Sn Ti Sn Pt Pt Ti Sn Ti Sn Pt Pt Ti Sn Ti Sn Pt Pt Ti Sn Ti Sn Pt Pt Ti Sn Ti Sn Pt Pt Ti Sn Ti Sn Pt Pt Ti Sn Ti Sn Pt Pt Ti Sn Ti Sn Pt Pt Ti Sn Ti Sn Pt Pt Ti Sn Ti Sn Pt Pt Ti Sn Ti Sn Pt Pt Ti Sn Ti Sn Pt Ti Ir Ir Ir Ti Ir Ir Ir Ti Ir Ir Ir Ti Ir Ir Ir Ti Ir Ir Ir Ti Ir Ir Ir Ti Ir Ir Ir Ti Ir Ir Ir Ti Ir Ir Ir Ti Ir Ir Ir Ti Ir Ir Ir Ti Ir Ir Ir Ti Ir Ir Ir Ti Ir Ir Ir Ti Ir Ir Ir", "substrate_atoms": 96, "positions_from_the_learned_potential_A": [[-0.01, 6.55, 6.67], [-6.46, 2.19, 7.97], [-0.01, 4.06, 7.64], [-2.29, 2.18, 7.97], [-4.37, 4.67, 7.64], [-2.19, 4.37, 9.37], [-6.56, 4.37, 9.36], [-4.37, 4.37, 10.87], [-2.18, 2.18, 10.94], [-0.0, 4.37, 10.87], [-6.55, 2.18, 10.94], [0.0, 6.55, 12.45], [0.0, 2.18, 12.45], [-6.55, 2.18, 13.99], [0.0, 4.37, 13.99], [-6.55, 6.55, 13.99], [0.0, 0.0, 13.99], [-2.18, 4.37, 15.54], [-6.55, 4.37, 15.54], [-4.37, 4.37, 17.08], [-6.55, 6.55, 17.08], [0.0, 4.37, 17.08], [-6.55, 2.18, 17.08], [0.0, 6.55, 18.62], [-8.74, 2.18, 18.62], [-2.18, 6.55, 20.17], [0.0, 4.37, 20.17], [-2.18, 2.18, 20.17], [0.0, 0.0, 20.17], [-2.18, 4.37, 21.71], [-6.55, 4.37, 21.71], [-4.37, 4.37, 23.26], [-6.55, 6.55, 23.26], [0.0, 4.37, 23.26], [-6.55, 2.18, 23.26], [0.0, 6.55, 24.8], [0.0, 2.18, 24.8], [-2.18, 6.55, 26.34], [-8.73, 4.37, 26.34], [-2.18, 2.18, 26.34], [-8.73, 8.74, 26.34], [-2.18, 4.37, 27.87], [-6.54, 4.39, 27.85], [-0.0, 8.63, 29.53], [-2.38, 2.18, 29.38], [-8.72, 4.48, 29.53], [-6.34, 2.2, 29.38], [-8.73, 2.19, 30.32], [-4.37, 2.18, 6.67], [-2.09, 6.55, 7.97], [-4.38, 8.43, 7.64], [-6.66, 6.55, 7.97], [-0.0, 0.3, 7.64], [-6.56, 8.74, 9.37], [-2.19, 8.73, 9.36], [-0.0, 0.0, 10.87], [-6.55, 6.55, 10.94], [-4.37, 8.74, 10.87], [-2.18, 6.55, 10.94], [-4.37, 2.18, 12.45], [-4.37, 6.55, 12.45], [-2.18, 6.55, 13.99], [-4.37, 0.0, 13.99], [-2.18, 2.18, 13.99], [-4.37, 4.37, 13.99], [-6.55, 0.0, 15.54], [-2.18, 0.0, 15.54], [0.0, 0.0, 17.08], [-2.18, 2.18, 17.08], [-4.37, 0.0, 17.08], [-2.18, 6.55, 17.08], [-4.37, 2.18, 18.62], [-4.37, 6.55, 18.62], [-6.55, 2.18, 20.17], [-4.37, 0.0, 20.17], [-6.55, 6.55, 20.17], [-4.37, 4.37, 20.17], [-6.55, 0.0, 21.71], [-2.18, 0.0, 21.71], [0.0, 0.0, 23.26], [-2.18, 2.18, 23.26], [-4.37, 0.0, 23.26], [-2.18, 6.55, 23.26], [-4.37, 2.18, 24.8], [-4.37, 6.55, 24.8], [-6.55, 2.19, 26.34], [-4.37, 0.0, 26.33], [-6.56, 6.56, 26.34], [-4.36, 4.37, 26.33], [-6.55, 0.0, 27.86], [-2.19, 8.72, 27.85], [-4.35, 4.29, 29.47], [-6.74, 6.57, 29.41], [-4.37, 0.08, 29.47], [-1.98, 6.54, 29.41], [-4.36, 6.56, 30.38], [-6.12, 1.32, 41.22], [-3.49, 0.44, 41.33], [-4.37, 2.19, 39.47], [-5.24, 8.3, 39.47], [-6.12, 1.32, 37.5], [-3.5, 0.44, 37.57], [-4.37, 2.19, 35.69], [-5.28, 8.29, 35.66], [-6.08, 1.4, 33.78], [-3.55, 0.45, 33.77], [-4.36, 2.19, 31.22], [-5.29, 8.43, 31.98], [-2.62, 3.07, 41.22], [-8.73, 2.19, 41.33], [-0.87, 3.94, 39.47], [-1.74, 1.31, 39.47], [-2.63, 3.06, 37.5], [-0.0, 2.19, 37.57], [-0.88, 3.93, 35.65], [-1.74, 1.32, 35.66], [-2.66, 2.97, 33.78], [-0.0, 2.19, 33.71], [-0.89, 4.02, 31.97], [-1.82, 1.29, 31.98], [-4.37, 6.56, 41.22], [-1.74, 5.68, 41.33], [-2.62, 7.43, 39.47], [-3.49, 4.81, 39.47], [-4.37, 6.56, 37.5], [-1.75, 5.68, 37.57], [-2.63, 7.45, 35.67], [-3.46, 4.82, 35.66], [-4.37, 6.56, 33.74], [-1.71, 5.77, 33.72], [-2.57, 7.52, 31.99], [-3.45, 4.69, 31.98], [-0.87, 8.31, 41.22], [-6.99, 7.43, 41.33], [-7.86, 0.44, 39.47], [-8.73, 6.56, 39.47], [-0.88, 8.31, 37.5], [-6.99, 7.43, 37.57], [-7.86, 0.44, 35.65], [-8.74, 6.56, 35.68], [-0.81, 8.31, 33.77], [-7.03, 7.34, 33.72], [-7.84, 0.35, 31.97], [-8.73, 6.56, 31.34], [-7.86, 4.81, 41.22], [-5.24, 3.93, 41.33], [-6.12, 5.68, 39.47], [-6.99, 3.06, 39.47], [-7.87, 4.81, 37.5], [-5.24, 3.94, 37.57], [-6.11, 5.66, 35.67], [-6.99, 3.06, 35.66], [-7.93, 4.81, 33.78], [-5.19, 3.93, 33.77], [-6.16, 5.59, 31.98], [-6.91, 3.08, 31.98]], "relaxed_positions_A": [[-0.01, 6.55, 6.67], [-6.46, 2.19, 7.97], [-0.01, 4.06, 7.64], [-2.29, 2.18, 7.97], [-4.37, 4.67, 7.64], [-2.19, 4.37, 9.37], [-6.56, 4.37, 9.36], [-4.37, 4.37, 10.87], [-2.18, 2.18, 10.94], [-0.0, 4.37, 10.87], [-6.55, 2.18, 10.94], [0.0, 6.55, 12.45], [0.0, 2.18, 12.45], [-6.55, 2.18, 13.99], [0.0, 4.37, 13.99], [-6.55, 6.55, 13.99], [0.0, 0.0, 13.99], [-2.18, 4.37, 15.54], [-6.55, 4.37, 15.54], [-4.37, 4.37, 17.08], [-6.55, 6.55, 17.08], [0.0, 4.37, 17.08], [-6.55, 2.18, 17.08], [0.0, 6.55, 18.62], [-8.74, 2.18, 18.62], [-2.18, 6.55, 20.17], [0.0, 4.37, 20.17], [-2.18, 2.18, 20.17], [0.0, 0.0, 20.17], [-2.18, 4.37, 21.71], [-6.55, 4.37, 21.71], [-4.37, 4.37, 23.26], [-6.55, 6.55, 23.26], [0.0, 4.37, 23.26], [-6.55, 2.18, 23.26], [0.0, 6.55, 24.8], [0.0, 2.18, 24.8], [-2.17, 6.55, 26.35], [-8.74, 4.36, 26.34], [-2.19, 2.18, 26.35], [-8.73, 8.74, 26.34], [-2.18, 4.36, 27.88], [-6.55, 4.37, 27.84], [0.0, 8.64, 29.53], [-2.4, 2.18, 29.4], [-8.74, 4.47, 29.53], [-6.33, 2.2, 29.4], [-8.74, 2.19, 30.36], [-4.37, 2.18, 6.67], [-2.09, 6.55, 7.97], [-4.38, 8.43, 7.64], [-6.66, 6.55, 7.97], [-0.0, 0.3, 7.64], [-6.56, 8.74, 9.37], [-2.19, 8.73, 9.36], [0.0, 0.0, 10.87], [-6.55, 6.55, 10.94], [-4.37, 8.74, 10.87], [-2.18, 6.55, 10.94], [-4.37, 2.18, 12.45], [-4.37, 6.55, 12.45], [-2.18, 6.55, 13.99], [-4.37, 0.0, 13.99], [-2.18, 2.18, 13.99], [-4.37, 4.37, 13.99], [-6.55, 0.0, 15.54], [-2.18, 0.0, 15.54], [0.0, 0.0, 17.08], [-2.18, 2.18, 17.08], [-4.37, 0.0, 17.08], [-2.18, 6.55, 17.08], [-4.37, 2.18, 18.62], [-4.37, 6.55, 18.62], [-6.55, 2.18, 20.17], [-4.37, 0.0, 20.17], [-6.55, 6.55, 20.17], [-4.37, 4.37, 20.17], [-6.55, 0.0, 21.71], [-2.18, 0.0, 21.71], [0.0, 0.0, 23.26], [-2.18, 2.18, 23.26], [-4.37, 0.0, 23.26], [-2.18, 6.55, 23.26], [-4.37, 2.18, 24.8], [-4.37, 6.55, 24.8], [-6.55, 2.19, 26.35], [-4.38, -0.0, 26.34], [-6.57, 6.56, 26.35], [-4.36, 4.37, 26.34], [-6.56, 0.01, 27.88], [-2.19, 8.74, 27.84], [-4.36, 4.29, 29.46], [-6.77, 6.56, 29.42], [-4.37, 0.08, 29.46], [-1.96, 6.55, 29.42], [-4.37, 6.56, 30.34], [-6.11, 1.32, 41.23], [-3.49, 0.44, 41.34], [-4.37, 2.19, 39.48], [-5.24, 8.3, 39.48], [-6.12, 1.32, 37.51], [-3.49, 0.44, 37.58], [-4.37, 2.19, 35.69], [-5.27, 8.29, 35.68], [-6.09, 1.38, 33.81], [-3.53, 0.47, 33.78], [-4.37, 2.19, 31.3], [-5.27, 8.37, 32.03], [-2.62, 3.06, 41.23], [-8.73, 2.18, 41.34], [-0.87, 3.93, 39.48], [-1.74, 1.31, 39.48], [-2.62, 3.06, 37.51], [0.0, 2.19, 37.58], [-0.88, 3.93, 35.67], [-1.74, 1.32, 35.69], [-2.65, 3.0, 33.81], [0.0, 2.19, 33.74], [-0.88, 4.04, 31.98], [-1.83, 1.31, 31.99], [-4.37, 6.56, 41.23], [-1.74, 5.68, 41.34], [-2.62, 7.43, 39.48], [-3.49, 4.81, 39.48], [-4.37, 6.56, 37.51], [-1.74, 5.68, 37.58], [-2.63, 7.45, 35.69], [-3.46, 4.82, 35.68], [-4.37, 6.56, 33.76], [-1.68, 5.78, 33.74], [-2.61, 7.5, 32.01], [-3.46, 4.74, 32.03], [-0.87, 8.31, 41.23], [-6.98, 7.43, 41.34], [-7.86, 0.44, 39.48], [-8.73, 6.55, 39.48], [-0.88, 8.31, 37.51], [-6.99, 7.43, 37.58], [-7.85, 0.44, 35.67], [-8.74, 6.56, 35.69], [-0.84, 8.33, 33.8], [-7.05, 7.34, 33.74], [-7.85, 0.34, 31.98], [-8.74, 6.56, 31.39], [-7.86, 4.81, 41.23], [-5.24, 3.93, 41.34], [-6.11, 5.68, 39.48], [-6.98, 3.06, 39.48], [-7.87, 4.81, 37.51], [-5.24, 3.93, 37.58], [-6.1, 5.66, 35.69], [-7.0, 3.06, 35.69], [-7.9, 4.79, 33.8], [-5.2, 3.91, 33.78], [-6.13, 5.61, 32.01], [-6.9, 3.07, 31.99]], "largest_force_eV_per_A": 0.064}, "notes_on_the_results": {"warnings": ["The slab of TiPtSn carries a field, by which its levels are put 0.21 eV higher at the interface than in its middle. The values are less sure for that.", "Alone, the slab of TiPtSn has states deep in its gap, as a face that isn't fully reconstructed does. Its bare levels, the dipole and the work may therefore be far from a real surface's, and so may the line-up where the crystals hardly bond."]}, "run_times": ["structure search with the learned potential PET-MAD and D3 (156 atoms): 306 s on 16 vCPUs (AMD EPYC).", "r²SCAN+rVV10 potentials and edges of a bulk crystal in our DFT code (3 atoms): 5 s on 16 vCPUs (AMD EPYC).", "HSE06 band edges of a bulk crystal in our DFT code (3 atoms): 8 s on 16 vCPUs (AMD EPYC).", "r²SCAN+rVV10 relaxation of a slab in our DFT code, 5 runs (60 to 156 atoms): 82 to 705 s each on 16 vCPUs (Intel Xeon).", "r²SCAN+rVV10 single point of a slab in our DFT code, 2 runs (156 atoms): 305 to 492 s each on 60 vCPUs (Intel Xeon).", "r²SCAN+rVV10 single point of a slab in our DFT code, 3 runs (60 to 96 atoms): 103 to 202 s each on 16 vCPUs (Intel Xeon)."]}